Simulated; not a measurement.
{"property": "segregation of a dopant, solute or vacancy to a planar fault", "host": "W", "host_structure": "bcc", "fault": "top of the slip by 1/2[1 -1 1] on (1 1 0)", "guest": "Ta on a site of W", "series": ["Guests on sites of W at the top of the slip by 1/2[1 -1 1] on (1 1 0) in bcc W"], "definition": "A segregation energy is that of the cell with the guest at a site, less that with it at the reference, 10.2 Å from the fault's middle. A negative one means that the fault binds the guest. The crystal has slipped by 0.50 of the vector, where its energy is highest, so a negative one lowers the barrier to slip.", "method": "r²SCAN, with plane waves and PAW, in a fixed periodic cell of 120 sites, in which the faults lie 23 Å apart and the guest 9.0 Å from its images. The learned potential PET-MAD, which knows no charge, relaxed 15 starts, with the guest or its neighbours pushed off each site. r²SCAN relaxed every atom, from each ideal site, keeping each start's symmetry, with each atomic plane's centre held sideways. The plane waves faded out smoothly about a cutoff of 330 eV, with Gaussian smearing of 0.2 eV, and energies are taken to zero width. It was relaxed on 4×3×1 k-points, and its energy is on 7×6×2 (generalised). The DFT code's search for lower electronic states ran on each final structure, on the coarser mesh, and included magnetic ones. PBEsol and RPBE repeated the main sites as single points on r²SCAN's structures, at 330 and 330 eV. The structures were scaled by 0.995 for PBEsol and 1.009 for RPBE, which brings the pure host to that functional's own volume. There is no spin–orbit coupling, and no vibration or temperature. Neighbours are listed out to 3.35 Å, or to 1.22 times the nearest one's distance if that is more.", "known_errors": "These segregation energies haven't been checked against measurements. Wider or longer cells, or denser k-meshes, moved the energies of ten substitutional solutes in nonmagnetic elemental metals by 0.005 eV (5%) on average, and at most by 0.02. Larger cells weren't tried in compounds. A search with three times the starts and no symmetry changed one of 13 cases drawn at random, none of them an interstitial, by over 0.01 eV. That was Ni in TiN, by 0.06, which can leave its site in several directions. A metal's expansion is an estimate, corrected by the finer mesh's stress and a guessed stiffness, and can differ by 0.05 Å from its relaxed structure's.", "segregation_energy_on_the_site_nearest_the_fault's_middle_eV": {"r2SCAN": -0.03, "PBEsol": 0.006, "RPBE": -0.007}, "agreement": "A method is within 0.01 of zero, so the sign is unsure. They span 0.036, or 251% of their mean size.", "sites": [{"height_ang": -1.22, "segregation_energy_eV": {"r2SCAN": -0.03, "PBEsol": 0.006, "RPBE": -0.007}, "r2SCAN": {"without_the_guest": {"neighbours_ang": "6 W at 2.744, 2 W at 2.796, 4 W at 3.169", "bader_charge_e": 0.0}, "neighbours_ang": "2 W at 2.766, 3 W at 2.792, 3 W at 2.797, 2 W at 3.175, 2 W at 3.196", "move_off_the_site_ang": 0.04, "bader_charge_e": 0.79, "segregation_on_the_coarser_mesh_eV": -0.036}}, {"height_ang": -3.46, "segregation_energy_eV": {"r2SCAN": 0.075, "PBEsol": 0.081, "RPBE": 0.077}, "r2SCAN": {"without_the_guest": {"neighbours_ang": "2 W at 2.738, 6 W at 2.744, 2 W at 3.164, 4 W at 3.169", "bader_charge_e": 0.0}, "neighbours_ang": "6 W at 2.761, 2 W at 2.766, 6 W at 3.172", "move_off_the_site_ang": 0.0, "bader_charge_e": 0.8, "segregation_on_the_coarser_mesh_eV": 0.074}}, {"height_ang": -5.69, "segregation_energy_eV": {"r2SCAN": 0.026}, "r2SCAN": {"without_the_guest": {"neighbours_ang": "2 W at 2.738, 6 W at 2.744, 4 W at 3.166, 2 W at 3.169", "bader_charge_e": 0.0}, "neighbours_ang": "8 W at 2.761, 4 W at 3.170, 2 W at 3.173", "move_off_the_site_ang": 0.0, "bader_charge_e": 0.82, "segregation_on_the_coarser_mesh_eV": 0.027}}, {"height_ang": -7.93, "segregation_energy_eV": {"r2SCAN": 0.002}, "r2SCAN": {"without_the_guest": {"neighbours_ang": "8 W at 2.745, 6 W at 3.169", "bader_charge_e": 0.0}, "neighbours_ang": "8 W at 2.762, 6 W at 3.173", "move_off_the_site_ang": 0.0, "bader_charge_e": 0.81, "segregation_on_the_coarser_mesh_eV": -0.003}}, {"height_ang": -10.18, "role": "the reference", "stands_at_eV": 0.0, "r2SCAN": {"without_the_guest": {"neighbours_ang": "8 W at 2.744, 6 W at 3.169", "bader_charge_e": 0.0}, "neighbours_ang": "8 W at 2.762, 6 W at 3.173", "move_off_the_site_ang": 0.0, "bader_charge_e": 0.81}}], "change_in_the_fault's_energy_for_each_percent_of_those_sites_mJ_per_m2": {"about": "It's an estimate for dilute guests spread at random, with no segregation. One part sums the energies on the 6 atomic planes of W nearest the fault, and is uncertain by about 0.7, from the reference alone. The other is from the clean fault's energies in the DFT code under biaxial strains of ±2%, as each per cent changes the lattice by +0.034%, taken as alike along all axes.", "r2SCAN": 3.9, "its_parts": {"from_the_sites": 3.2, "from_the_lattice": 0.6}}, "relaxation_volume_at_the_reference_from_the_cell's_pressure_r2SCAN_ang3": 1.6, "clean_fault_r2SCAN": {"energy_mJ_per_m2": 1942, "expansion_along_the_normal_ang": 0.18, "volume_for_each_site_ang3": 16.04}, "perfect_crystal_r2SCAN": {"space_group": "Im-3m (229)", "unstrained_cell_to_which_the_indices_refer": {"a_ang": 3.169, "b_ang": 3.169, "c_ang": 3.169, "alpha": 90.0, "beta": 90.0, "gamma": 90.0}, "bulk_modulus_at_fixed_shape_and_sites_GPa": 319}, "structures_r2SCAN": {"about": "The atoms are those nearest the guest, in Å from it, with z along the fault's normal.", "cell_ang": [[7.318, -5.175, 0.0], [1.83, 10.35, 0.0], [0.457, -1.294, 22.59]], "at_a_height_of_-1.22_ang": ["Ta 0.000 0.000 0.000", "W 2.766 0.002 -0.030", "W -2.767 -0.006 -0.030", "W -0.929 2.630 -0.052", "W 0.928 -2.633 -0.052", "W 0.917 1.300 -2.296", "W -0.918 -1.303 -2.296", "W 1.387 0.003 2.429", "W -1.388 -0.007 2.430", "W 1.828 2.594 -0.051", "W -1.829 -2.597 -0.051", "W -1.827 1.290 -2.283", "W 1.826 -1.293 -2.283", "W 0.460 2.571 2.383", "W -0.461 -2.576 2.384", "W -2.287 2.576 2.387", "W 2.286 -2.579 2.387", "W -3.660 2.586 -0.051", "W 3.659 1.292 -2.291", "W -3.660 -1.296 -2.292", "W -0.004 3.884 -2.293", "W 0.002 -3.887 -2.293", "W -0.001 -0.001 -4.524", "W 3.204 2.585 2.386", "W -3.205 -2.587 2.386", "W 4.126 -0.004 2.402", "W -0.459 1.296 4.645", "W 0.458 -1.299 4.645"], "at_the_reference": ["Ta 0.000 0.000 0.000", "W -0.921 2.603 0.000", "W 0.921 1.302 -2.254", "W 0.921 -2.603 0.000", "W 2.762 -0.001 0.000", "W -0.921 -1.303 -2.254", "W -2.762 0.000 0.000", "W 0.921 1.302 2.258", "W -0.921 -1.302 2.258", "W -1.831 1.295 -2.243", "W 1.831 -1.295 -2.243", "W 1.832 2.591 0.000", "W -1.832 -2.591 0.000", "W -1.831 1.294 2.247", "W 1.831 -1.295 2.247", "W 3.659 -2.588 0.000", "W -0.001 3.884 -2.241", "W 3.662 1.294 -2.242", "W -3.663 -1.294 -2.242", "W 0.001 -3.884 -2.242", "W 0.000 0.000 -4.487", "W 3.662 1.294 2.246", "W -0.001 3.884 2.246", "W 0.001 -3.884 2.246", "W -3.663 -1.294 2.246", "W 0.000 0.000 4.489"]}, "run_times": ["r²SCAN relaxation of the perfect crystal, in the DFT code (1 atoms): 11 s on 8 vCPUs (AMD EPYC).", "r²SCAN single points of the perfect crystal, in the DFT code (10 atoms): 65 s on 8 vCPUs (AMD EPYC).", "r²SCAN relaxations and single points along a slip, in the DFT code (10 atoms): 634 s on 16 vCPUs (AMD EPYC).", "a search of a guest's sites and forms on the learned potential PET-MAD (120 atoms): 27 s on 16 vCPUs (Intel Xeon).", "r²SCAN runs of the wide cell without a guest, in the DFT code, 2 runs (120 atoms): 344 to 864 s each on 16 vCPUs (AMD EPYC, Intel Xeon).", "r²SCAN relaxation and single point of a guest at one site, in the DFT code, 5 runs (120 atoms): 1,542 to 3,486 s each on 16 vCPUs (Intel Xeon, Intel Xeon 6975P-C).", "PBEsol search for the perfect crystal's volume, in the DFT code (1 atoms): 5 s on 8 vCPUs (AMD EPYC).", "PBEsol single points on r²SCAN's structures, in the DFT code, 3 runs (120 atoms): 644 to 957 s each on 16 vCPUs (Intel Xeon, Intel Xeon 6975P-C).", "RPBE search for the perfect crystal's volume, in the DFT code (1 atoms): 5 s on 8 vCPUs (AMD EPYC).", "RPBE single points on r²SCAN's structures, in the DFT code, 3 runs (120 atoms): 611 to 1,836 s each on 16 vCPUs (AMD EPYC, AMD EPYC 9755, Intel Xeon)."]}